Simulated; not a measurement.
{"formula": "Pt5B", "space_group": "P2_1/c", "property": "Bader charges", "method": {"name": "r²SCAN, with Bader's analysis of the density", "program": "our DFT code", "known_error": "In our tests on over 100 crystals, our DFT code's and VASP's mean charges of an element differed by 0.01 e in the median, and by about 0.3 e at most, in perchlorates, where our DFT code's match a calculation with all the electrons."}, "notes": ["A Bader charge is not an oxidation state: in a salt it's usually smaller, and in an alloy it also counts how the atoms share the space.", "Our own script averages the atoms' charges, and gives any maximum of the density on a bond between two like atoms of a non-metal or metalloid to those atoms.", "Electrons between the atoms, as in an electride, count as an atom's unless the density has a maximum there.", "The values leave out spin–orbit coupling."], "values": {"mean_charges_e": {"Pt": -0.12, "B": 0.62}, "mean_basin_volumes_Å3": {"Pt": 16.1, "B": 4.8}}, "structure": {"cell": {"a": 6.335, "b": 8.381, "c": 8.982, "beta": 134.29}, "sites": [["Pt", "4e", 0.0023, 0.1262, 0.2428], ["Pt", "4e", 0.202, 0.6167, 0.6508], ["Pt", "4e", 0.2073, 0.1254, 0.6531], ["Pt", "4e", 0.3792, 0.1256, 0.0344], ["Pt", "4e", 0.4116, 0.626, 0.048], ["B", "4e", 0.2153, 0.6337, 0.1599]], "relaxed_in": "r²SCAN", "starting_structure": "a guess, made by putting other elements into another crystal's structure, and relaxing or resizing it with learned potentials"}, "ground_state": {"method": "r²SCAN", "program": "our DFT code", "energy_above_hull_meV_per_atom": 45, "magnetic_order": "none"}, "run_times": {"this_property": ["Our DFT code, r²SCAN single point with Bader charges (24 atoms, 256 k-points): 58 s on 16 vCPUs (AMD EPYC)."]}}